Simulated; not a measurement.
{"subject": "Diffusion of Cl in place of Ni, with one Ni vacancy, along the Σ3 (111)[1-10] symmetric tilt boundary of NiAl (CsCl type)", "series": ["Vacancies, alone or with a guest, diffusing along the Σ3 (111)[1-10] symmetric tilt boundary of NiAl (CsCl type), in which the moving element changes", "Diffusion of Cl in place of Ni, with one Ni vacancy, along grain boundaries of NiAl (CsCl type), in which the boundary changes"], "method": "Plane-wave PAW r²SCAN, at a cutoff of 480 eV, with no spin–orbit coupling, zero-point energy, tunnelling or entropy. The periodic cell has 128 sites and one defect, 8.1 Å from its images. Its size is fixed, as are the atoms at its second boundary, 13.6 Å away. The perfect crystal's cell has 128 sites, and meshes that are about as dense. A learned potential proposed the defect's forms and the hops between them, some of several atoms at once, within about 4.5 Å of the boundary. An optimiser of ours then relaxed on r²SCAN's forces the forms that might be lowest, and the forms and saddles of the lowest routes, aiming at 0.03 eV/Å, on 6 k-points and with a Gaussian smearing of 0.25 eV. Those runs had no spin. It passed by those of the host's hops that the potential, corrected by the case's DFT results, put about 0.3 eV or more under their route's top. Hops in which atoms pass from site to site in a ring round the cell, or that take an antisite about half its width from the rest of the defect, were left out. Each relaxed hop was traced from end to end, in steps that move no atom by more than about 1 Å, so a short one may have no points but its ends and its top. No frequencies were calculated. Each energy is a single point on 35 k-points, with a search for lower electronic states, extrapolated from a smearing of 0.15 eV. There the program solves a few k-points and interpolates to the rest, and the search's trials take a coarser mesh. The other methods are such single points on r²SCAN's deciding structures, on 35 k-points, scaled to their own volume of NiAl: PBEsol (390 eV, lengths × 0.9993) and RPBE (390 eV, lengths × 1.0186). Lengths, charges and moments are r²SCAN's. A route is a chain of hops that carries Cl on without end, at least partly along the named direction, and its migration barrier is its highest point over that defect's lowest form. A guest and its vacancy or extra atom travel together, within about half the cell's width, so routes on which they part are left out. Of the host's atoms only Ni was sent from site to site, so forms and routes with antisites weren't sought, though any that turned up count. They could raise or lower the barrier. Each migration barrier counts from the lowest state in its own cell, so where the boundary binds the mover it can have a higher one than the crystal and still carry more.", "known_errors": "In random cases without a gap, a second search, twice as hard and on another potential, changed the easiest direction's value by 0.03 eV on average (2% of the mean value), and by over 0.1 eV in 4 of 32, and the other direction's by 0.02 eV on average (1% of the mean value), and by over 0.1 eV in 3 of 32. In tests, mostly of metals' grain boundaries, a new search in a cell of about twice the area changed the easiest direction's value by 0.15 eV on average (8% of the mean value), and by over 0.1 eV in 7 of 12, and the other direction's by 0.13 eV on average (6% of the mean value), and by over 0.1 eV in 3 of 11. One ordered boundary or interface at 0 K isn't a real one, which is more disordered and has many routes. ", "lab_check": "Too few measurements could be compared to pass or fail our migration barriers in conducting compounds. The mean error of r²SCAN was 1.56 eV for 3 loosely measured activation energies of guests in films of TiN (205% of their size, with all of ours too high). Such measurements disagree widely, and a film may have open gaps between its grains.", "clean_boundary": {"method": "r²SCAN", "crystal": "CsCl type", "sigma": 3, "disorientation_deg": 60.0, "energy_J_m2": 0.834, "excess_volume_A": 0.34, "roomiest_hole_radius_A": 1.94, "roomiest_hole_radius_in_the_bulk_A": 1.6, "repeat_in_coincidence_cells": 1, "found_by": "A search of 665 trials on interatomic potentials, ranked by the learned PET-MAD, varied the grains' slide, the boundary's number of atoms and its repeat, at the crystal's composition. r²SCAN relaxed the lowest candidates, and this is the lowest of those that ended soundly, or the simplest that ties with it."}, "doubts": ["At the boundary a lone Ni vacancy's lowest route passes through antisites in r²SCAN. Those weren't sought systematically beside the guest, so the guest's barrier may be too high, and its values don't compare with that vacancy's."], "in_the_perfect_crystal": [{"defect": "Cl in place of Ni, with one Ni vacancy", "searched": {"PET-MAD": {"starts": 20, "forms": 4, "paths": 14}, "r²SCAN": {"forms": 2, "paths": 1}}, "forms": [{"form": "A", "Cl": {"neighbours_A": {"Al": [2.33, 2.33, 2.34, 2.34]}, "next_atom_beyond_those_A": 3.0, "Voronoi_volume_A3": 14.9, "from_the_nearest_Ni_site_A": 0.77, "Bader_charge_e": -1.24}, "emptiest_Ni_site_before_it_was_emptied": {"neighbours_A": {"Al": [2.48, 2.48, 2.48, 2.48, 2.48, 2.48, 2.48, 2.48], "Ni": [2.86, 2.86, 2.86, 2.86, 2.86, 2.86]}, "next_atom_beyond_those_A": 4.05, "Voronoi_volume_A3": 11.7}, "nearest_atom_to_that_site_now_A": 2.09, "Cl_to_that_A": 2.09, "over_the_lowest_form_eV": {"r²SCAN": 0.0}}, {"form": "B", "Cl": {"neighbours_A": {"Al": [2.41, 2.44, 2.58, 2.58, 2.61, 2.61, 2.78, 2.81], "Ni": [2.82, 2.83, 2.95, 3.0, 3.14, 3.15]}, "next_atom_beyond_those_A": 3.77, "Voronoi_volume_A3": 13.3, "from_the_nearest_Ni_site_A": 0.26, "Bader_charge_e": -1.2}, "emptiest_Ni_site_before_it_was_emptied": {"neighbours_A": {"Al": [2.48, 2.48, 2.48, 2.48, 2.48, 2.48, 2.48, 2.48], "Ni": [2.86, 2.86, 2.86, 2.86, 2.86, 2.86]}, "next_atom_beyond_those_A": 4.05, "Voronoi_volume_A3": 11.7}, "nearest_atom_to_that_site_now_A": 2.33, "Cl_to_that_A": 4.31, "over_the_lowest_form_eV": {"r²SCAN": 0.52}}], "main_hops": [{"hop": 1, "between_forms": ["A", "B"], "atoms_that_move_A": [["Ni", 2.96], ["Cl", 0.97]], "Cl_at_the_top": {"neighbours_A": {"Al": [2.29, 2.31]}, "next_atom_beyond_those_A": 2.54, "Voronoi_volume_A3": 13.9}, "top_over_its_two_ends_eV": {"r²SCAN": [3.03, 2.51]}, "top_over_the_lowest_form_eV": {"r²SCAN": 3.03}}], "lowest_route_in_any_direction": {"hops_in_a_repeat": 5, "repeat_A": 2.86, "highest_hop": 1, "migration_barrier_eV": {"r²SCAN": 3.03, "PBEsol": 2.79, "RPBE": 2.58}}}], "at_the_boundary": [{"defect": "Cl in place of Ni, with one Ni vacancy", "searched": {"PET-MAD": {"starts": 52, "forms": 31, "paths": 64}, "r²SCAN": {"forms": 4, "paths": 3, "further_tops_looked_at": 1}}, "forms": [{"form": "A", "Cl": {"height_A": 0.0, "neighbours_A": {"Al": [2.68, 2.7, 2.79, 2.95, 2.95, 3.02, 3.02, 3.04, 3.04]}, "next_atom_beyond_those_A": 3.46, "Voronoi_volume_A3": 18.7, "from_the_nearest_Ni_site_A": 1.18, "Bader_charge_e": -1.0}, "emptiest_Ni_site_before_it_was_emptied": {"height_A": 1.18, "neighbours_A": {"Al": [2.34, 2.41, 2.41, 2.41, 2.62, 2.62, 2.62], "Ni": [2.36, 2.72, 2.72, 2.72]}, "next_atom_beyond_those_A": 3.76, "Voronoi_volume_A3": 11.8}, "nearest_atom_to_that_site_now_A": 1.18, "Cl_to_that_A": 1.18, "over_the_lowest_form_eV": {"r²SCAN": 0.0}}, {"form": "B", "Cl": {"height_A": 0.68, "neighbours_A": {"Ni": [2.1, 2.8], "Al": [2.39, 2.43, 2.57]}, "next_atom_beyond_those_A": 2.91, "Voronoi_volume_A3": 14.7, "from_the_nearest_Ni_site_A": 0.75, "Bader_charge_e": -1.07}, "emptiest_Ni_site_before_it_was_emptied": {"height_A": 1.18, "neighbours_A": {"Al": [2.34, 2.41, 2.41, 2.41, 2.62, 2.62, 2.62], "Ni": [2.36, 2.72, 2.72, 2.72]}, "next_atom_beyond_those_A": 3.76, "Voronoi_volume_A3": 11.8}, "nearest_atom_to_that_site_now_A": 2.24, "Cl_to_that_A": 4.08, "over_the_lowest_form_eV": {"r²SCAN": 1.68}}], "main_hops": [{"hop": 1, "between_forms": ["B", "B"], "atoms_that_move_A": [["Cl", 3.46], ["Al", 0.9]], "Cl_at_the_top": {"height_A": 0.0, "neighbours_A": {"Al": [2.16, 2.27, 2.27], "Ni": [2.41, 2.44]}, "next_atom_beyond_those_A": 3.01, "Voronoi_volume_A3": 14.4, "Bader_charge_e": -1.2}, "top_over_its_two_ends_eV": {"r²SCAN": [0.94, 0.94]}, "top_over_the_lowest_form_eV": {"r²SCAN": 2.63}}], "lowest_route_along_[1-10]": {"hops_in_a_repeat": 11, "repeat_A": {"[1-10]": 2.02, "[11-2]": 3.51}, "highest_hop": 1, "migration_barrier_eV": {"r²SCAN": 2.63, "PBEsol": 2.57, "RPBE": 2.43}}, "lowest_route_along_[11-2]": {"hops_in_a_repeat": 11, "repeat_A": {"[1-10]": 2.02, "[11-2]": 3.51}, "highest_hop": 1, "migration_barrier_eV": {"r²SCAN": 2.63, "PBEsol": 2.57, "RPBE": 2.43}}}], "result": {"in the perfect crystal": {"migration_barrier_eV": {"r²SCAN": 3.03, "PBEsol": 2.79, "RPBE": 2.58}}, "along [1-10]": {"migration_barrier_eV": {"r²SCAN": 2.63, "PBEsol": 2.57, "RPBE": 2.43}}, "along [11-2]": {"migration_barrier_eV": {"r²SCAN": 2.63, "PBEsol": 2.57, "RPBE": 2.43}}, "segregation_energy_eV_negative_if_bound": {"r²SCAN": -2.4, "PBEsol": -2.18, "RPBE": -2.12}, "easiest_top_over_the_lowest_state_in_the_perfect_crystal_eV": {"r²SCAN": 0.22, "PBEsol": 0.39, "RPBE": 0.31}, "easiest_direction_less_the_perfect_crystal_eV": {"r²SCAN": -0.4, "PBEsol": -0.23, "RPBE": -0.15}, "agreement": "The methods agree on the sign. In r²SCAN, PBEsol and RPBE the migration barrier is lower along the boundary. They span 0.25 eV, or 62% of the largest.", "with_the_segregation_energy_counted": {"about": "That difference plus the segregation energy is the change in the activation energy of the flux that this defect carries, while it's dilute and in equilibrium with the perfect crystal. A strongly bound one soon fills its sites, and then gains less. Another defect may carry more.", "easiest_direction_less_the_perfect_crystal_eV": {"r²SCAN": -2.81, "PBEsol": -2.41, "RPBE": -2.27}, "agreement": "The methods agree on the sign. In r²SCAN, PBEsol and RPBE that flux has a lower activation energy along the boundary. They span 0.54 eV, or 19% of the largest."}, "log10_rates": {"about": "The common logarithm of (kT/h) exp(−E/kT), per second, with that migration barrier as E. The prefactor is assumed, and entropies and correlation are left out, so it may be off by a few powers of ten. It's for a defect that is already there.", "at_100_C": {"easiest direction": {"r²SCAN": -22.6, "PBEsol": -21.8, "RPBE": -19.9, "spread": 2.7}, "perfect crystal": {"r²SCAN": -28.0, "PBEsol": -24.8, "RPBE": -22.0, "spread": 6.0}}, "at_400_C": {"easiest direction": {"r²SCAN": -6.5, "PBEsol": -6.1, "RPBE": -5.0, "spread": 1.5}, "perfect crystal": {"r²SCAN": -9.5, "PBEsol": -7.7, "RPBE": -6.2, "spread": 3.3}}}}, "structures": {"of": "Cl in place of Ni, with one Ni vacancy, at the boundary, relaxed in r²SCAN", "cell_A": [[8.0999, 0.0, 0.0], [4.05, 7.0148, 0.0], [0.0, 0.0, 27.1272]], "boundary_at_z_A": 13.56, "symbols": "Al Al Al Al Al Al Al Al Al Al Al Al Ni Ni Ni Ni Ni Ni Ni Ni Al Al Al Al Al Al Al Al Al Al Al Al Al Al Al Al Al Al Al Al Al Al Al Al Al Al Al Al Al Al Al Al Al Al Al Al Al Al Al Al Al Al Al Al Al Al Al Al Al Al Al Al Ni Ni Ni Ni Ni Ni Ni Ni Ni Ni Ni Ni Ni Ni Ni Ni Ni Ni Ni Ni Ni Ni Ni Ni Ni Ni Ni Ni Ni Ni Ni Ni Ni Ni Ni Ni Ni Ni Ni Ni Ni Ni Ni Ni Ni Ni Ni Ni Ni Ni Ni Ni Ni Ni Cl", "lowest_form_A": [[1.01, 0.58, 0.0], [3.04, 1.75, 1.76], [3.04, 1.75, 25.37], [3.04, 4.09, 0.0], [5.06, 5.26, 1.76], [5.06, 5.26, 25.37], [5.06, 0.58, 0.0], [7.09, 1.75, 1.76], [7.09, 1.75, 25.37], [7.09, 4.09, 0.0], [9.11, 5.26, 1.76], [9.11, 5.26, 25.37], [5.06, 2.92, 1.18], [5.06, 2.92, 25.95], [7.09, 6.43, 1.18], [7.09, 6.43, 25.95], [9.11, 2.92, 1.18], [9.11, 2.92, 25.95], [11.14, 6.43, 1.18], [11.14, 6.43, 25.95], [5.06, 2.92, 3.52], [1.01, 0.59, 5.1], [3.04, 1.76, 6.76], [5.07, 2.92, 8.43], [1.02, 0.59, 10.1], [3.06, 1.77, 11.7], [5.07, 2.92, 13.56], [3.06, 1.77, 15.42], [1.02, 0.59, 17.02], [5.07, 2.92, 18.7], [3.04, 1.76, 20.37], [1.01, 0.59, 22.02], [5.06, 2.92, 23.61], [7.09, 6.43, 3.51], [3.04, 4.09, 5.09], [5.07, 5.26, 6.76], [7.08, 6.44, 8.41], [3.05, 4.09, 9.99], [5.07, 5.24, 11.7], [7.43, 6.24, 13.56], [5.07, 5.24, 15.42], [3.05, 4.09, 17.14], [7.08, 6.44, 18.71], [5.07, 5.26, 20.37], [3.04, 4.09, 22.03], [7.09, 6.43, 23.61], [9.11, 2.92, 3.51], [5.07, 0.59, 5.09], [7.09, 1.76, 6.76], [9.12, 2.92, 8.41], [5.07, 0.59, 9.99], [7.08, 1.77, 11.7], [9.12, 3.31, 13.56], [7.08, 1.77, 15.42], [5.07, 0.59, 17.14], [9.12, 2.92, 18.71], [7.09, 1.76, 20.37], [5.07, 0.59, 22.03], [9.11, 2.92, 23.61], [11.14, 6.43, 3.51], [7.09, 4.09, 5.09], [9.12, 5.26, 6.73], [11.15, 6.44, 8.42], [7.09, 4.09, 9.99], [9.12, 5.26, 11.59], [10.81, 6.24, 13.56], [9.12, 5.26, 15.53], [7.08, 4.09, 17.14], [11.15, 6.44, 18.71], [9.12, 5.26, 20.4], [7.09, 4.09, 22.03], [11.14, 6.43, 23.61], [1.01, 0.58, 2.58], [3.04, 1.75, 4.28], [5.07, 2.92, 5.97], [1.01, 0.59, 7.58], [3.01, 1.74, 9.25], [5.07, 2.93, 10.94], [5.07, 2.93, 16.18], [3.01, 1.74, 17.88], [1.01, 0.59, 19.55], [5.07, 2.92, 21.16], [3.04, 1.75, 22.85], [1.01, 0.58, 24.55], [3.04, 4.09, 2.57], [5.07, 5.26, 4.28], [7.09, 6.43, 5.95], [3.03, 4.1, 7.56], [5.07, 5.29, 9.25], [7.11, 6.42, 10.93], [3.04, 4.09, 12.35], [3.04, 4.09, 14.78], [7.11, 6.42, 16.2], [5.07, 5.3, 17.88], [3.03, 4.1, 19.57], [7.09, 6.43, 21.18], [5.07, 5.26, 22.85], [3.04, 4.09, 24.55], [5.06, 0.58, 2.57], [7.09, 1.75, 4.28], [9.12, 2.92, 5.95], [5.07, 0.58, 7.56], [7.12, 1.74, 9.25], [9.12, 2.95, 10.92], [5.07, 0.59, 12.35], [5.07, 0.59, 14.78], [9.12, 2.95, 16.2], [7.12, 1.74, 17.88], [5.07, 0.58, 19.57], [9.12, 2.92, 21.18], [7.09, 1.75, 22.85], [5.06, 0.58, 24.55], [7.09, 4.09, 2.57], [9.12, 5.26, 4.27], [11.14, 6.44, 5.95], [7.1, 4.1, 7.55], [9.12, 5.26, 9.18], [11.13, 6.43, 10.95], [7.1, 4.1, 12.35], [7.1, 4.1, 14.78], [11.13, 6.43, 16.18], [9.12, 5.26, 17.95], [7.1, 4.1, 19.57], [11.14, 6.44, 21.18], [9.12, 5.26, 22.86], [7.09, 4.09, 24.55], [1.07, 0.63, 13.56]], "top_of_the_easiest_route_A": [[1.01, 0.58, 0.0], [3.04, 1.75, 1.76], [3.04, 1.75, 25.37], [3.04, 4.09, 0.0], [5.06, 5.26, 1.76], [5.06, 5.26, 25.37], [5.06, 0.58, 0.0], [7.09, 1.75, 1.76], [7.09, 1.75, 25.37], [7.09, 4.09, 0.0], [9.11, 5.26, 1.76], [9.11, 5.26, 25.37], [5.06, 2.92, 1.18], [5.06, 2.92, 25.95], [7.09, 6.43, 1.18], [7.09, 6.43, 25.95], [9.11, 2.92, 1.18], [9.11, 2.92, 25.95], [11.14, 6.43, 1.18], [11.14, 6.43, 25.95], [5.06, 2.91, 3.52], [1.01, 0.57, 5.11], [3.02, 1.73, 6.8], [5.03, 2.88, 8.44], [0.98, 0.54, 10.12], [2.85, 1.66, 11.96], [5.26, 2.76, 13.53], [3.04, 1.97, 15.17], [1.04, 0.62, 17.06], [5.07, 2.95, 18.69], [3.06, 1.78, 20.33], [1.03, 0.61, 22.02], [5.07, 2.93, 23.61], [7.08, 6.42, 3.52], [3.03, 4.07, 5.1], [5.05, 5.24, 6.73], [7.07, 6.42, 8.44], [3.02, 4.06, 10.06], [5.12, 5.16, 11.47], [7.32, 6.36, 13.6], [5.19, 5.27, 15.66], [3.07, 4.15, 17.0], [7.11, 6.49, 18.68], [5.08, 5.28, 20.4], [3.05, 4.11, 22.02], [7.1, 6.44, 23.61], [9.11, 2.91, 3.52], [5.05, 0.57, 5.09], [7.08, 1.73, 6.75], [9.11, 2.88, 8.44], [5.04, 0.56, 9.96], [7.12, 1.71, 11.7], [9.0, 2.99, 13.56], [7.15, 1.78, 15.38], [5.08, 0.62, 17.16], [9.15, 2.95, 18.69], [7.11, 1.78, 20.38], [5.07, 0.6, 22.04], [9.12, 2.94, 23.61], [11.13, 6.42, 3.51], [7.08, 4.08, 5.11], [9.1, 5.24, 6.75], [11.12, 6.4, 8.4], [7.08, 4.04, 10.0], [9.12, 5.21, 11.74], [10.62, 6.73, 13.56], [9.17, 5.27, 15.42], [7.14, 4.13, 17.13], [11.16, 6.47, 18.73], [9.13, 5.28, 20.37], [7.1, 4.11, 22.02], [11.14, 6.44, 23.62], [1.01, 0.58, 2.58], [3.03, 1.74, 4.28], [5.04, 2.9, 5.97], [1.0, 0.56, 7.59], [2.98, 1.72, 9.39], [4.99, 2.84, 10.99], [1.12, 0.67, 14.64], [5.12, 2.92, 16.15], [3.05, 1.83, 17.74], [1.02, 0.62, 19.55], [5.07, 2.94, 21.16], [3.05, 1.77, 22.84], [1.02, 0.59, 24.55], [3.04, 4.09, 2.58], [5.05, 5.25, 4.27], [7.08, 6.42, 5.97], [3.02, 4.07, 7.58], [5.03, 5.25, 9.14], [7.11, 6.4, 10.98], [3.01, 3.98, 12.49], [7.14, 6.54, 16.14], [5.06, 5.3, 17.99], [3.06, 4.12, 19.53], [7.11, 6.46, 21.16], [5.07, 5.28, 22.86], [3.04, 4.1, 24.54], [5.06, 0.58, 2.57], [7.08, 1.74, 4.28], [9.11, 2.9, 5.97], [5.05, 0.55, 7.54], [7.08, 1.71, 9.21], [9.1, 2.91, 10.94], [4.97, 0.6, 12.27], [5.01, 0.67, 14.85], [9.13, 2.95, 16.19], [7.12, 1.79, 17.89], [5.09, 0.62, 19.58], [9.14, 2.94, 21.15], [7.1, 1.77, 22.85], [5.06, 0.59, 24.56], [7.09, 4.09, 2.58], [9.11, 5.25, 4.28], [11.12, 6.41, 5.94], [7.08, 4.07, 7.58], [9.1, 5.23, 9.23], [11.06, 6.41, 10.86], [7.08, 4.06, 12.34], [7.13, 4.12, 14.78], [11.13, 6.52, 16.26], [9.16, 5.3, 17.91], [7.11, 4.12, 19.54], [11.15, 6.46, 21.19], [9.13, 5.28, 22.85], [7.09, 4.1, 24.54], [0.34, -1.37, 13.57]]}, "run_times": ["search for forms and paths on the learned potential PET-MAD (127 atoms): 535 s on 16 vCPUs (Intel Xeon).", "r²SCAN relaxations of forms, paths and saddles in the DFT code, 11 runs (127 atoms): 82 to 969 s each on 8 vCPUs (AMD EPYC, Intel Xeon).", "search for forms and paths on the learned potential PET-MAD, 9 runs (127 atoms): 3 to 446 s each on 8 vCPUs (AMD EPYC, Intel Xeon).", "r²SCAN single point, with a search for lower electronic states, in the DFT code, 6 runs (127 atoms): 33 to 34 s each on one H100.", "PBEsol stresses of the perfect crystal, for its lattice, in the DFT code (2 atoms): 5 s on 16 vCPUs (AMD EPYC).", "PBEsol single point, with a search for lower electronic states, in the DFT code, 2 runs (127 atoms): 18 to 25 s each on one H100.", "RPBE stresses of the perfect crystal, for its lattice, in the DFT code (2 atoms): 7 s on 16 vCPUs (AMD EPYC).", "RPBE single point, with a search for lower electronic states, in the DFT code, 2 runs (127 atoms): 18 to 20 s each on one H100.", "r²SCAN single point, with a search for lower electronic states, in the DFT code, 2 runs (128 atoms): 32 to 71 s each on one H200.", "PBEsol single point, with a search for lower electronic states, in the DFT code, 3 runs (127 to 128 atoms): 138 to 267 s each on 16 vCPUs (AMD EPYC, Intel Xeon).", "RPBE single point, with a search for lower electronic states, in the DFT code, 3 runs (127 to 128 atoms): 76 to 156 s each on 16 vCPUs (AMD EPYC, AMD EPYC 9R45).", "PBEsol single point, with a search for lower electronic states, in the DFT code (128 atoms): 17 s on one H200.", "RPBE single point, with a search for lower electronic states, in the DFT code (128 atoms): 20 s on one H200."]}